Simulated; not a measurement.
{"formula": "AgGaAt4", "space_group": "I-4", "property": "Bader charges", "method": {"name": "r²SCAN+rVV10, with Bader's analysis of the density", "program": "our DFT code", "known_error": "In our tests on over 100 crystals, our DFT code's and VASP's mean charges of an element differed by 0.01 e in the median, and by about 0.3 e at most, in perchlorates, where our DFT code's match a calculation with all the electrons."}, "notes": ["A Bader charge is not an oxidation state: in a salt it's usually smaller, and in an alloy it also counts how the atoms share the space.", "Our own script averages the atoms' charges, and gives any maximum of the density on a bond between two like atoms of a non-metal or metalloid to those atoms.", "The values leave out spin–orbit coupling.", "The remaining notes are on the crystal's structure and ground state.", "Nearly all the compounds of At from which the hull is built are copies of like elements' compounds, so a missing competing phase is likelier than usual.", "Spin–orbit coupling, left out unless a result names it, is strong in At. In our r²SCAN tests it raised four astatides' formation energies by 0.2 eV per At atom, lowered KAtF₄'s by as much, and narrowed the astatides' gaps by up to 0.9 eV.", "The gap in r²SCAN+rVV10 is typically 20 to 30% too narrow, by our tests.", "With spin–orbit coupling a gap in r²SCAN+rVV10 is usually too narrow, so it needn't be nearer the real one than the gap without."], "structure": {"cell": {"a": 6.471, "c": 11.802}, "sites": [["Ag", "2a", 0, 0, 0], ["Ga", "2c", 0, 0.5, 0.25], ["At", "8g", 0.2204, 0.2349, 0.3748]], "relaxed_in": "r²SCAN+rVV10", "starting_structure": "a guess, made by putting other elements into another crystal's structure, with its cell estimated from like compounds, by learned potentials and a fit to DFT's volumes"}, "values": {"mean_charges_e": {"Ag": 0.23, "Ga": 0.82, "At": -0.26}, "mean_basin_volumes_Å3": {"Ag": 26.4, "Ga": 17.6, "At": 50.8}}, "ground_state": {"method": "r²SCAN+rVV10", "program": "our DFT code", "energy_above_hull_meV_per_atom": 0, "magnetic_order": "none"}, "run_times": {"this_property": ["Our DFT code, r²SCAN+rVV10 single point with Bader charges (6 atoms, 144 k-points): 68 s on 4 vCPUs (Intel Xeon)."]}}